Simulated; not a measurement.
{"series": "Paramagnetic pairs with an interstitial H in Hf₀.₅Zr₀.₅O₂ in hafnia's polar orthorhombic form, with Hf and Zr in alternate (001) planes, at the charge -2", "what_changes": "its partner (a small v is a vacancy)", "about": "These values are gathered from the members' own records, and the series may have further members that aren't given here. A pair of members is compared in the methods that have both. The methods disagree on it if two put it in opposite orders, each by more than any stated margin, and it's otherwise too close to tell if one is within that margin. Signs are counted likewise. A percentage is null where the mean size is within the margin. Agreement between methods doesn't show that they're right.", "quantities": [{"quantity": "the principal hyperfine coupling of ¹⁷⁷Hf, for the shell and along the axis where it's largest in HSE06, in MHz", "methods_and_checks": ["These are calculated by DFT in VASP, in HSE06, a dielectric-dependent PBE0, r²SCAN and PBEsol, all at HSE06's static structure, with no spin–orbit coupling. Even in the hybrids, a small isotropic part can be off by tens of per cent or more for that reason, as each record's tests on radicals show. Each cell has one k-point. For the same spin density a coupling goes as 1/S. Against measured couplings, HSE06's median error in size was 7% for nuclei other than transition-metal guests' own, which passed our check, and 39% for those, which missed it: d³ and d⁵ ions were too small, and the d⁷ and d⁸ ions of Co, Ni and Cu too large."], "members": [{"member": "Ti_Hf, S = 1/2", "note": "a small coupling of Zr is rough; the PAW file's error in its metal's a is large", "HSE06": 0.52, "DD-PBE0": 0.58, "r²SCAN": 0.58, "PBEsol": 1.48}, {"member": "W_Hf, S = 1/2", "note": "a small coupling of Zr is rough; the PAW file's error in its metal's a is large", "HSE06": 3.01, "DD-PBE0": 3.13, "r²SCAN": 3.0, "PBEsol": 3.69}, {"member": "v_O, S = 1/2", "note": "on site 1 of O's 4 kinds (1 Hf and 2 Zr at a mean 2.11 Å in the crystal); a small coupling of Zr is rough; the PAW file's error in its metal's a is large", "HSE06": 18.9, "DD-PBE0": 18.9, "r²SCAN": 19.8, "PBEsol": 18.7}], "agreement": {"margin": 1.0, "all methods": {"on_each_member's_sign": {"agree": 2, "disagree": 0, "too_close_to_tell": 1}, "on_each_pair's_order": {"agree": 3, "disagree": 0}}, "DD-PBE0 against HSE06": {"on_each_member's_sign": {"agree": 2, "disagree": 0, "too_close_to_tell": 1}, "on_each_pair's_order": {"agree": 3, "disagree": 0}, "mean_difference": 0.06, "mean_absolute_difference_as_percent_of_the_mean_size": 0.8, "mean_absolute_difference_in_changes_between_members_as_percent_of_their_mean_size": 0.7}, "r²SCAN against HSE06": {"on_each_member's_sign": {"agree": 2, "disagree": 0, "too_close_to_tell": 1}, "on_each_pair's_order": {"agree": 3, "disagree": 0}, "mean_difference": 0.317, "mean_absolute_difference_as_percent_of_the_mean_size": 4.3, "mean_absolute_difference_in_changes_between_members_as_percent_of_their_mean_size": 5.0}, "PBEsol against HSE06": {"on_each_member's_sign": {"agree": 2, "disagree": 0, "too_close_to_tell": 1}, "on_each_pair's_order": {"agree": 3, "disagree": 0}, "mean_difference": 0.48, "mean_absolute_difference_as_percent_of_the_mean_size": 8.2, "mean_absolute_difference_in_changes_between_members_as_percent_of_their_mean_size": 6.3}}}, {"quantity": "the principal hyperfine coupling of ¹⁷O, for the shell and along the axis where it's largest in HSE06, in MHz", "methods_and_checks": ["These are calculated by DFT in VASP, in HSE06, a dielectric-dependent PBE0, r²SCAN and PBEsol, all at HSE06's static structure, with no spin–orbit coupling. Even in the hybrids, a small isotropic part can be off by tens of per cent or more for that reason, as each record's tests on radicals show. Each cell has one k-point. For the same spin density a coupling goes as 1/S. Against measured couplings, HSE06's median error in size was 7% for nuclei other than transition-metal guests' own, which passed our check, and 39% for those, which missed it: d³ and d⁵ ions were too small, and the d⁷ and d⁸ ions of Co, Ni and Cu too large."], "members": [{"member": "Ti_Hf, S = 1/2", "note": "a small coupling of Zr is rough; the PAW file's error in its metal's a is large", "HSE06": 4.71, "DD-PBE0": 4.64, "r²SCAN": 2.17, "PBEsol": 5.36}, {"member": "W_Hf, S = 1/2", "note": "a small coupling of Zr is rough; the PAW file's error in its metal's a is large", "HSE06": -13.0, "DD-PBE0": -12.9, "r²SCAN": -15.9, "PBEsol": -12.0}, {"member": "v_O, S = 1/2", "note": "on site 1 of O's 4 kinds (1 Hf and 2 Zr at a mean 2.11 Å in the crystal); a small coupling of Zr is rough; the PAW file's error in its metal's a is large", "HSE06": -18.9, "DD-PBE0": -18.7, "r²SCAN": -21.9, "PBEsol": -17.5}], "agreement": {"margin": 1.0, "all methods": {"on_each_member's_sign": {"agree": 3, "disagree": 0}, "on_each_pair's_order": {"agree": 3, "disagree": 0}}, "DD-PBE0 against HSE06": {"on_each_member's_sign": {"agree": 3, "disagree": 0}, "on_each_pair's_order": {"agree": 3, "disagree": 0}, "mean_difference": 0.0767, "mean_absolute_difference_as_percent_of_the_mean_size": 1.0, "mean_absolute_difference_in_changes_between_members_as_percent_of_their_mean_size": 1.1}, "r²SCAN against HSE06": {"on_each_member's_sign": {"agree": 3, "disagree": 0}, "on_each_pair's_order": {"agree": 3, "disagree": 0}, "mean_difference": -2.81, "mean_absolute_difference_as_percent_of_the_mean_size": 23.1, "mean_absolute_difference_in_changes_between_members_as_percent_of_their_mean_size": 1.9}, "PBEsol against HSE06": {"on_each_member's_sign": {"agree": 3, "disagree": 0}, "on_each_pair's_order": {"agree": 3, "disagree": 0}, "mean_difference": 1.02, "mean_absolute_difference_as_percent_of_the_mean_size": 8.3, "mean_absolute_difference_in_changes_between_members_as_percent_of_their_mean_size": 3.2}}}, {"quantity": "the principal hyperfine coupling of ⁹¹Zr, for the shell and along the axis where it's largest in HSE06, in MHz", "methods_and_checks": ["These are calculated by DFT in VASP, in HSE06, a dielectric-dependent PBE0, r²SCAN and PBEsol, all at HSE06's static structure, with no spin–orbit coupling. Even in the hybrids, a small isotropic part can be off by tens of per cent or more for that reason, as each record's tests on radicals show. Each cell has one k-point. For the same spin density a coupling goes as 1/S. Against measured couplings, HSE06's median error in size was 7% for nuclei other than transition-metal guests' own, which passed our check, and 39% for those, which missed it: d³ and d⁵ ions were too small, and the d⁷ and d⁸ ions of Co, Ni and Cu too large."], "members": [{"member": "Ti_Hf, S = 1/2", "note": "a small coupling of Zr is rough; the PAW file's error in its metal's a is large", "HSE06": -4.33, "DD-PBE0": -4.22, "r²SCAN": -3.87, "PBEsol": -3.76}, {"member": "W_Hf, S = 1/2", "note": "a small coupling of Zr is rough; the PAW file's error in its metal's a is large", "HSE06": -11.3, "DD-PBE0": -11.9, "r²SCAN": -10.4, "PBEsol": -13.1}, {"member": "v_O, S = 1/2", "note": "on site 1 of O's 4 kinds (1 Hf and 2 Zr at a mean 2.11 Å in the crystal); a small coupling of Zr is rough; the PAW file's error in its metal's a is large", "HSE06": -82.8, "DD-PBE0": -75.8, "r²SCAN": -86.9, "PBEsol": -94.0}], "agreement": {"margin": 1.0, "all methods": {"on_each_member's_sign": {"agree": 3, "disagree": 0}, "on_each_pair's_order": {"agree": 3, "disagree": 0}}, "DD-PBE0 against HSE06": {"on_each_member's_sign": {"agree": 3, "disagree": 0}, "on_each_pair's_order": {"agree": 3, "disagree": 0}, "mean_difference": 2.17, "mean_absolute_difference_as_percent_of_the_mean_size": 7.8, "mean_absolute_difference_in_changes_between_members_as_percent_of_their_mean_size": 9.7}, "r²SCAN against HSE06": {"on_each_member's_sign": {"agree": 3, "disagree": 0}, "on_each_pair's_order": {"agree": 3, "disagree": 0}, "mean_difference": -0.913, "mean_absolute_difference_as_percent_of_the_mean_size": 5.5, "mean_absolute_difference_in_changes_between_members_as_percent_of_their_mean_size": 6.4}, "PBEsol against HSE06": {"on_each_member's_sign": {"agree": 3, "disagree": 0}, "on_each_pair's_order": {"agree": 3, "disagree": 0}, "mean_difference": -4.14, "mean_absolute_difference_as_percent_of_the_mean_size": 13.8, "mean_absolute_difference_in_changes_between_members_as_percent_of_their_mean_size": 15.0}}}]}